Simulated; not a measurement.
{"formula": "La4Ir8P7", "space_group": "P2_1/m", "property": "plasma frequency and Fermi velocity", "method": {"name": "r²SCAN", "program": "The DFT code and BoltzTraP2 26.3.1", "known_error": "In our tests on 28 metals, its plasma frequencies missed the measured ones by 13% in the median and were mostly too high, most of all in the magnets Fe and FeSn, at 1.7 and 2.6 times the measured."}, "notes": ["BoltzTraP2 interpolated the bands from 644 irreducible k-points. The sums over the Fermi surface are at 300 K, without spin–orbit coupling. The plasma frequency is Drude's, unscreened. All electrons are taken to have one mean free path λ, which isn't calculated. Correlations that make electrons heavier are left out."], "structure": {"cell": {"a": 12.843, "b": 4.012, "c": 13.298, "beta": 99.08}, "sites": [["La", "2e", 0.0162, 0.25, 0.2084], ["La", "2e", 0.6048, 0.25, 0.7083], ["La", "2e", 0.7109, 0.25, 0.0624], ["La", "2e", 0.7809, 0.25, 0.3966], ["Ir", "2e", 0.0506, 0.25, 0.4513], ["Ir", "2e", 0.1642, 0.25, 0.771], ["Ir", "2e", 0.2287, 0.25, 0.1053], ["Ir", "2e", 0.4169, 0.25, 0.5011], ["Ir", "2e", 0.4895, 0.25, 0.9231], ["Ir", "2e", 0.5606, 0.25, 0.2276], ["Ir", "2e", 0.8415, 0.25, 0.64], ["Ir", "2e", 0.9242, 0.25, 0.9714], ["P", "2e", 0.0273, 0.25, 0.6255], ["P", "2e", 0.1073, 0.25, 0.9409], ["P", "2e", 0.2419, 0.25, 0.4177], ["P", "2e", 0.3467, 0.25, 0.7803], ["P", "2e", 0.4106, 0.25, 0.0917], ["P", "2e", 0.5541, 0.25, 0.4036], ["P", "2e", 0.8145, 0.25, 0.8126]], "relaxed_in": "r²SCAN", "starting_structure": "a guess, made by putting other elements into another crystal's structure, and relaxing or resizing it with learned potentials"}, "values": {"plasma_frequency_eV": 1.83, "rms_fermi_velocity_1e5_m_per_s": 2.53, "resistivity_times_mean_free_path_1e-16_ohm_m2": 40.6, "lowest_plasma_frequency_eV": 1.19, "highest_plasma_frequency_eV": 2.57, "resistivity_times_mean_free_path_along_best_axis_1e-16_ohm_m2": 22.0, "resistivity_times_mean_free_path_along_worst_axis_1e-16_ohm_m2": 82.6}, "ground_state": {"method": "r²SCAN", "program": "dft", "energy_above_hull_meV_per_atom": 0, "magnetic_order": "none"}, "notes_on_the_results": {"notes": ["The plasma frequency is 2.57 eV along b, 1.41 along [101] and 1.19 along [10−1], with a root mean square of 1.83. On their own k-mesh, these sums have 0.35 states per eV and atom at the Fermi level.", "The resistivity times λ is 22.0 × 10⁻¹⁶ Ω m² along b, 61.0 at 14° from [101] and 82.6 at 16° from [10−1], with a harmonic mean of 40.6."]}, "run_times": {"this_property": ["r²SCAN single point with band energies, 8 runs (38 atoms, 72 k-points): from 64 s (bands at 35 k-points) to 8.3 min (bands at 320 k-points) on 16 vCPUs (Intel Xeon), summing to 31 min.", "BoltzTraP2, band interpolation and Boltzmann transport, 4 runs (38 atoms, 12 bands): from 3 s (35 irreducible k-points) to 6 s (644 irreducible k-points) on 4 vCPUs (AMD EPYC), summing to 19 s.", "Together these used 8.3 vCPU-hours."]}}